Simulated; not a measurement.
{"property": "energy of slip along a plane", "host": "GeO2", "host_structure": "rutile-type", "slip": "slip by [1 0 0] on (0 0 1)", "series": ["The slip by [1 0 0] on (0 0 1) in rutile-type crystals", "Slip in rutile-type GeO2"], "definition": "It's the generalised stacking-fault energy: the excess over the perfect crystal, for each unit of area, as the crystal above a plane slips on that below. Its highest value is the unstable fault energy, and isn't a dislocation's Peierls barrier. On the straight path the atoms and the cell relax only along the normal. Its second half mirrors its first. On the free path they also relax sideways, at right angles to the vector. No atom relaxes along the vector, and the plane keeps its smallest cell, so a lower route may exist. This slip was chosen for its wide gap and short vector, and needn't be one that the crystal uses. Where the plane has unlike gaps between its layers of atoms, the curve is for one of them, which the structure shows.", "method": "r²SCAN, with plane waves and PAW, in a leaning periodic cell of 48 atoms with no vacuum, and one slip plane in its 23 Å. The learned potential PET-MAD mapped 165 shifts, up to 1.5 Å to either side of the straight path. Its lowest route gave the free path's starts. The plane waves faded out smoothly about a cutoff of 540 eV, with Gaussian smearing of 0.05 eV, and energies are taken to zero width. It was relaxed on 6×6×1 k-points, and its energy is on 11×11×1 (generalised). The DFT code's search for lower electronic states ran on each final structure, and included magnetic ones. HSE06, PBEsol and LDA repeated the highest points as single points on r²SCAN's structures, at 510, 510 and 510 eV. The structures were scaled by 1.004 for PBEsol and 0.995 for LDA, which brings the pure host to that functional's own volume. HSE06 took the coarser mesh, and its energies add r²SCAN's change from that to the finer one. There is no spin–orbit coupling, and no vibration or temperature. Neighbours are listed out to 2.29 Å, or to 1.22 times the nearest one's distance if that is more.", "known_errors": "The energy of slip hasn't been checked against measurements. Cells half as long again moved six curves' tops by 0.3% on average. A search on a wider grid, with about four times the points, found no lower unbroken path for any of 20 curves drawn at random.", "doubts": ["Some of these results are doubtful; see the notes after them."], "geometry_r2SCAN": {"vector_in_the_printed_cells_ang": [-4.412, 0.0, 0.0], "its_length_ang": 4.412, "gap_between_the_atomic_planes_ang": 1.435}, "straight_path": {"highest_energy_mJ_per_m2": {"r2SCAN": 5354, "HSE06": 5364, "PBEsol": 5035, "LDA": 5519}, "agreement": "The methods agree on the sign. They span 484, or 9% of their mean size.", "its_share_of_the_vector": 0.5, "steepest_slope_r2SCAN_GPa": 45.59, "curve_r2SCAN": {"share_of_the_vector": [0.062, 0.125, 0.188, 0.25, 0.312, 0.375, 0.438, 0.5], "energy_mJ_per_m2": [527, 1692, 2929, 4074, 4960, 5250, 5333, 5354], "restoring_stress_GPa": [35.08, 45.57, 43.53, 38.82, 21.13, 4.92, 1.62, 0.0], "expansion_along_the_normal_ang": [0.03, 0.14, 0.3, 0.51, 0.88, 1.42, 1.66, 1.73], "gap_on_the_mesh_eV": [2.66, 2.24, 1.74, 1.23, 0.72, 0.46, 0.47, 0.47], "shortest_distance_across_the_plane_ang": ["Ge–O 1.81", "O–Ge 1.83", "Ge–O 1.90", "Ge–O 2.04", "O–O 2.35", "O–O 2.69", "O–O 2.85", "O–O 2.91"]}, "at_the_highest_point_r2SCAN": {"on_the_coarser_mesh_mJ_per_m2": 5355, "nearest_inequivalent_atoms": [{"element": "Ge", "height_ang": -1.9, "neighbours_ang": "2 O at 1.785, 2 O at 1.935", "bader_charge_e": 2.26}, {"element": "O", "height_ang": -1.59, "neighbours_ang": "1 Ge at 1.891, 1 Ge at 1.935", "bader_charge_e": -1.11}, {"element": "O", "height_ang": 1.28, "neighbours_ang": "1 Ge at 1.891, 1 Ge at 1.935", "bader_charge_e": -1.11}, {"element": "Ge", "height_ang": 1.59, "neighbours_ang": "2 O at 1.785, 2 O at 1.935", "bader_charge_e": 2.26}, {"element": "Ge", "height_ang": 2.73, "neighbours_ang": "2 O at 1.891, 2 O at 1.917, 2 O at 1.957", "bader_charge_e": 2.55}, {"element": "O", "height_ang": 2.9, "neighbours_ang": "1 Ge at 1.785, 1 Ge at 1.892, 1 Ge at 1.917", "bader_charge_e": -1.3}], "cell_ang": [[4.412, 0.0, 0.0], [0.0, 4.412, 0.0], [-2.206, 0.0, 24.693]], "atoms_ang": ["Ge 2.206 2.206 -0.143", "O 3.556 0.855 -0.151", "O 0.855 3.556 -0.151", "Ge 0.000 0.000 1.279", "O 3.061 3.061 1.290", "O 1.350 1.350 1.290", "Ge 2.206 2.206 2.733", "O 3.556 0.855 2.716", "O 0.855 3.556 2.716", "Ge 0.000 0.000 4.137", "O 3.061 3.061 4.167", "O 1.350 1.350 4.167", "Ge 2.206 2.206 5.628", "O 3.556 0.855 5.575", "O 0.855 3.556 5.575", "Ge 0.000 0.000 6.968", "O 3.061 3.061 7.057", "O 1.350 1.350 7.057", "Ge 2.206 2.206 8.595", "O -0.855 0.855 8.423", "O 0.855 3.556 8.423", "Ge 0.000 0.000 9.736", "O 3.061 3.061 10.049", "O 1.350 1.350 10.049", "Ge 0.000 2.206 13.225", "O 1.350 0.855 12.912", "O 3.061 3.556 12.912", "Ge 2.206 0.000 14.366", "O 0.855 3.061 14.538", "O -0.855 1.350 14.538", "Ge 0.000 2.206 15.993", "O 1.350 0.855 15.904", "O -1.350 3.556 15.904", "Ge 2.206 0.000 17.333", "O 0.855 3.061 17.386", "O -0.855 1.350 17.386", "Ge 0.000 2.206 18.824", "O 1.350 0.855 18.794", "O -1.350 3.556 18.794", "Ge 2.206 0.000 20.228", "O 0.855 3.061 20.245", "O -0.855 1.350 20.245", "Ge 0.000 2.206 21.682", "O 1.350 0.855 21.671", "O -1.350 3.556 21.671", "Ge 2.206 0.000 23.104", "O 0.855 3.061 23.112", "O -0.855 1.350 23.112"]}}, "free_path": {"highest_energy_mJ_per_m2": {"r2SCAN": 4774, "HSE06": 4649, "PBEsol": 4541, "LDA": 5042}, "agreement": "The methods agree on the sign. They span 501, or 11% of their mean size.", "its_share_of_the_vector": 0.5, "curve_r2SCAN": {"share_of_the_vector": [0.062, 0.125, 0.188, 0.25, 0.312, 0.375, 0.438, 0.5, 0.562, 0.625, 0.688, 0.75, 0.812, 0.875, 0.938], "energy_mJ_per_m2": [481, 1623, 2777, 3878, 4612, 4724, 4764, 4774, 4764, 4724, 4612, 3878, 2777, 1623, 481], "restoring_stress_GPa": [33.42, 43.77, 40.54, 38.79, 7.01, 2.3, 0.79, 0.0, -0.79, -2.3, -7.0, -38.81, -40.55, -43.76, -33.41], "expansion_along_the_normal_ang": [0.02, 0.14, 0.33, 0.52, 1.34, 1.75, 1.98, 2.07, 1.98, 1.75, 1.34, 0.52, 0.33, 0.14, 0.02], "move_to_the_side_ang": [0.0, 0.0, 0.0, 0.0, -0.06, -0.14, 0.0, 0.0, 0.01, 0.14, 0.06, 0.0, 0.0, 0.0, 0.0], "gap_on_the_mesh_eV": [2.71, 2.3, 1.86, 1.4, 0.96, 1.01, 1.05, 1.07, 1.05, 1.01, 0.96, 1.4, 1.85, 2.3, 2.71], "shortest_distance_across_the_plane_ang": ["Ge–O 1.83", "Ge–O 1.83", "O–Ge 1.89", "Ge–O 2.02", "O–O 2.67", "O–O 2.96", "O–O 3.15", "O–O 3.22", "O–O 3.15", "O–O 2.96", "O–O 2.67", "Ge–O 2.02", "O–Ge 1.89", "O–Ge 1.83", "Ge–O 1.83"]}, "at_the_highest_point_r2SCAN": {"on_the_coarser_mesh_mJ_per_m2": 4774, "nearest_inequivalent_atoms": [{"element": "Ge", "height_ang": -2.13, "neighbours_ang": "2 O at 1.794, 2 O at 1.820", "bader_charge_e": 2.37}, {"element": "O", "height_ang": -1.78, "neighbours_ang": "1 Ge at 1.820, 1 Ge at 1.946", "bader_charge_e": -1.17}, {"element": "O", "height_ang": 1.44, "neighbours_ang": "1 Ge at 1.820, 1 Ge at 1.946", "bader_charge_e": -1.17}, {"element": "Ge", "height_ang": 1.78, "neighbours_ang": "2 O at 1.794, 2 O at 1.820", "bader_charge_e": 2.37}, {"element": "Ge", "height_ang": 2.85, "neighbours_ang": "2 O at 1.875, 2 O at 1.946, 2 O at 1.987", "bader_charge_e": 2.55}, {"element": "O", "height_ang": 3.06, "neighbours_ang": "1 Ge at 1.794, 1 Ge at 1.874, 1 Ge at 1.928", "bader_charge_e": -1.3}], "cell_ang": [[4.412, 0.0, 0.0], [0.0, 4.412, 0.0], [-2.206, 0.004, 25.028]], "atoms_ang": ["Ge 2.206 2.205 -0.304", "O 3.556 0.855 -0.314", "O 0.855 3.555 -0.314", "Ge 0.000 -0.001 1.116", "O 3.061 3.060 1.129", "O 1.350 1.350 1.129", "Ge 2.206 2.205 2.574", "O 3.556 0.856 2.552", "O 0.855 3.554 2.552", "Ge 0.000 -0.001 3.971", "O 3.061 3.060 4.007", "O 1.350 1.350 4.007", "Ge 2.206 2.205 5.475", "O 3.556 0.862 5.410", "O 0.855 3.548 5.410", "Ge 0.000 -0.001 6.794", "O 3.061 3.075 6.900", "O 1.350 1.336 6.900", "Ge 2.206 2.206 8.468", "O -0.855 0.923 8.254", "O 0.855 3.488 8.254", "Ge 0.000 0.000 9.532", "O 3.061 3.240 9.876", "O 1.350 1.170 9.876", "Ge 0.000 2.209 13.439", "O 1.350 1.038 13.095", "O 3.061 3.380 13.095", "Ge 2.206 0.003 14.503", "O 0.855 3.132 14.717", "O -0.855 1.286 14.717", "Ge 0.000 2.209 16.178", "O 1.350 0.873 16.071", "O -1.350 3.545 16.071", "Ge 2.206 0.004 17.497", "O 0.855 3.072 17.562", "O -0.855 1.346 17.562", "Ge 0.000 2.209 19.000", "O 1.350 0.859 18.965", "O -1.350 3.560 18.965", "Ge 2.206 0.003 20.398", "O 0.855 3.066 20.419", "O -0.855 1.353 20.419", "Ge 0.000 2.209 21.856", "O 1.350 0.859 21.842", "O -1.350 3.560 21.842", "Ge 2.206 0.003 23.276", "O 0.855 3.065 23.285", "O -0.855 1.354 23.285"]}}, "perfect_crystal_r2SCAN": {"space_group": "P4_2/mnm (136)", "unstrained_cell_to_which_the_indices_refer": {"a_ang": 4.412, "b_ang": 4.412, "c_ang": 2.87, "alpha": 90.0, "beta": 90.0, "gamma": 90.0}, "bulk_modulus_at_fixed_shape_and_sites_GPa": 269, "unstrained_gap_eV": 2.5, "atoms": [{"element": "Ge", "neighbours_ang": "4 O at 1.877, 2 O at 1.910", "bader_charge_e": 2.61}, {"element": "O", "neighbours_ang": "2 Ge at 1.877, 1 Ge at 1.910", "bader_charge_e": -1.31}]}, "notes_on_the_results": {"doubts": ["On the straight path the crystal came apart at 0.44 and 0.50 of the vector, so the energy there is that of two constrained faces, and no barrier to slip.", "On the free path the crystal came apart at 0.38, 0.44, 0.50, 0.56 and 0.62 of the vector, so the energy there is that of two constrained faces, and no barrier to slip."]}, "run_times": ["r²SCAN relaxation of the perfect crystal, in the DFT code (6 atoms): 18 s on 8 vCPUs (AMD EPYC).", "a search of paths of slip on the learned potential PET-MAD (30 atoms): 111 s on 16 vCPUs (AMD EPYC).", "r²SCAN single points of the perfect crystal, in the DFT code (48 atoms): 50 s on 8 vCPUs (AMD EPYC).", "r²SCAN relaxations and single points along a slip, in the DFT code, 23 runs (48 atoms): 124 to 1,060 s each on 16 vCPUs (AMD EPYC, Intel Xeon).", "HSE06 single points on r²SCAN's structures, in the DFT code (48 atoms): 763 s on 16 vCPUs (AMD EPYC).", "PBEsol search for the perfect crystal's volume, in the DFT code (6 atoms): 11 s on 8 vCPUs (Intel Xeon).", "PBEsol single points on r²SCAN's structures, in the DFT code (48 atoms): 318 s on 16 vCPUs (Intel Xeon).", "LDA search for the perfect crystal's volume, in the DFT code (6 atoms): 11 s on 8 vCPUs (Intel Xeon).", "LDA single points on r²SCAN's structures, in the DFT code (48 atoms): 359 s on 16 vCPUs (AMD EPYC)."]}